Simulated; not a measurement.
{"property": "nucleation of a metal on a surface: a small cluster, flat against heaped", "metal": "Mg", "atoms": 3, "substrate": "bare TiC(100)", "series": ["Mg clusters on bare TiC(100), by the number of atoms", "Clusters of 3 atoms on bare TiC(100), by the metal", "Clusters of 3 Mg atoms, by the substrate"], "slab": "The slab was cut from the bulk crystal, with 4 atomic layers. The lowest 2 are held at the bulk's places. Its cell has 104 atoms. ", "method": "Plane-wave PAW DFT, with a dipole correction, a 3×3 k-mesh and 0.15 eV of Gaussian smearing, from which the energies are extrapolated to none. r²SCAN+rVV10 (cutoff 450 eV) chose the structures. RPBE (420 eV) and PBEsol (420 eV) relaxed those again wherever they give a value, with no wider search. All are on r²SCAN+rVV10's lattice. In the DFT code each final energy had a search for lower electronic states with collinear spins, which doesn't try every magnetic order. There is no spin–orbit, zero-point or thermal term, and no vibrations were calculated. The free atom is in each method's lowest state, which needn't be the real atom's.", "search": "The learned potentials PET-MAD-S v1.6.0 and PET-OMat-S v1.0.0 (with D3) and a third one relaxed 370 random, grown and altered starts, and any that split or came within 4.3 Å of its periodic image was dropped. r²SCAN+rVV10 at 450 eV on a 2×2 k-mesh shifted off Γ began to relax 12 of their low structures, and went on with 5, of which 3 had the full settings. A potential also chose some of the relaxations' steps, but every structure here ends on DFT's own forces (at most 0.06 eV/Å, or 0.08 in the other relaxed methods).", "definitions": "A cluster is heaped if an atom sits on top of others, or stands over 1.2 Å above one and clearly further from the slab, so an upright one counts. Any other is called flat, and can be tilted, puckered or even three-dimensional. Either may be a saddle. One under which a bond of the slab has parted counts apart, as reacted. Reactions, alloying and defects weren't searched for. But for their difference, the energies are of the lower of flat and heaped, and a positive binding is a gain.", "known_errors": "This method missed our own marks against measurements. In r²SCAN+rVV10, dimers' binding on metals had a median error of 47% (0.09 eV; always guessing the measured median gives 34%), too strong in 6 of 14, with the right sign in 10 of 11 changes over 0.1 eV. Lone atoms' binding, nearly all on metals, had a median error of 26% (0.53 eV; always guessing the measured median gives 15%), too strong in 21 of 26, with the right sign in 48 of 62 changes over 0.1 eV. Whether the flat cluster of six is the lower gave the observed wetting in 50 of 59 pairs, and wrongly said 'wets' in 9 and 'does not wet' in 0, while guessing that metals alone are wetted gets 50. No nitride, silica or passivated face was among these. A search of twice the effort from another seed, on 25 random pairs of this sort, ended over 0.1 eV lower for 8 of 129 structures and as much higher for 1 (by at most 1.2 eV, or 11% of that one's binding against free atoms). It found 6 forms that the first hadn't, and missed 3. With a denser mesh (and a metal one layer thicker) or a wider sheet, the binding per atom of 12 clusters of four against free atoms moved by at most 0.09 eV (2%). Heaped less flat moved by at most 0.11 eV (10% of its mean size), but for one case whose new search missed the lowest heap, by 2.0 eV.", "energies_eV": {"heaped less flat, for the whole cluster (positive if flat is lower)": {"r²SCAN+rVV10": 0.84, "RPBE": 0.57, "PBEsol": 0.82}, "binding per atom, against lone adatoms": {"r²SCAN+rVV10": 0.39, "RPBE": 0.47, "PBEsol": 0.48}, "binding of the last atom, against a lone adatom": {"r²SCAN+rVV10": 0.64, "RPBE": 0.76, "PBEsol": 0.72}, "energy per atom over the bulk metal": {"r²SCAN+rVV10": 0.26, "RPBE": 0.4, "PBEsol": 0.26}, "binding per atom, against free atoms": {"r²SCAN+rVV10": 1.55, "RPBE": 0.93, "PBEsol": 1.45}}, "agreement_on_the_sign": {"heaped less flat, for the whole cluster (positive if flat is lower)": "all 3 methods agree", "binding per atom, against lone adatoms": "all 3 methods agree"}, "structures_in_r²SCAN+rVV10": {"surface_cell_ang": [[11.02, 0.0], [0.0, 11.02]], "flat": {"shape": "a line", "raised_atoms": 0, "distances_between_neighbours_ang": [2.87, 2.87], "each_atom's_nearest_in_the_slab_ang": ["C 2.25", "C 2.16", "C 2.16"], "heights_over_the_clean_slab's_highest_atom_but_H_ang": [2.31, 2.2, 2.2], "largest_move_of_a_slab_atom_but_H_ang": 0.07, "bader_charge_e": 1.93, "atoms'_Hirshfeld_moments_muB": [0.0, 0.0, 0.0], "moment_of_the_cell_muB": 0.0, "work_function_eV": 3.84, "binding_within_the_cluster_lifted_off_and_frozen_eV": 0.0, "binding_of_that_frozen_cluster_to_the_slab_eV": 4.66, "distance_to_its_periodic_image_ang": 7.0, "atoms_from_its_middle_ang": ["Mg 0.00 0.00 0.07", "Mg 2.38 -1.59 -0.04", "Mg -2.38 1.59 -0.04"], "nearest_slab_atoms_ang": ["C -2.58 1.73 -2.19", "C 2.59 -1.72 -2.19", "C 0.00 0.01 -2.18", "Ti 0.42 -2.14 -2.35", "Ti -2.13 -0.44 -2.35", "Ti -0.41 2.15 -2.35", "Ti 2.14 0.45 -2.35", "Ti -4.68 1.28 -2.36", "Ti 2.98 -3.83 -2.36", "Ti -2.97 3.84 -2.36", "Ti 4.69 -1.27 -2.36"]}, "heaped": {"shape": "planar", "raised_atoms": 1, "distances_between_neighbours_ang": [2.85, 2.85], "each_atom's_nearest_in_the_slab_ang": ["C 2.15", "C 2.15", "Ti 3.94"], "heights_over_the_clean_slab's_highest_atom_but_H_ang": [2.22, 2.22, 3.84], "largest_move_of_a_slab_atom_but_H_ang": 0.08, "atoms'_Hirshfeld_moments_muB": [0.0, 0.0, 0.0], "moment_of_the_cell_muB": 0.0, "work_function_eV": 3.37, "binding_within_the_cluster_lifted_off_and_frozen_eV": 0.07, "binding_of_that_frozen_cluster_to_the_slab_eV": 3.75, "distance_to_its_periodic_image_ang": 6.5, "atoms_from_its_middle_ang": ["Mg -2.30 -0.47 -0.54", "Mg 2.29 0.48 -0.54", "Mg 0.00 -0.01 1.08"], "nearest_slab_atoms_ang": ["C 2.12 0.44 -2.68", "C -2.13 -0.41 -2.68", "Ti 4.26 0.87 -2.89", "Ti -4.27 -0.84 -2.89", "Ti -1.70 -2.56 -2.88", "Ti 1.69 2.59 -2.87", "Ti 2.55 -1.71 -2.87", "Ti -2.55 1.74 -2.87", "Ti 0.00 0.01 -2.86"]}}, "lone_adatom": {"binding_against_the_free_atom_eV": {"r²SCAN+rVV10": 1.17, "RPBE": 0.46, "PBEsol": 0.98}, "in_r²SCAN+rVV10": {"each_atom's_nearest_in_the_slab_ang": ["C 2.14"], "heights_over_the_clean_slab's_highest_atom_but_H_ang": [2.23], "largest_move_of_a_slab_atom_but_H_ang": 0.09, "bader_charge_e": 0.84, "atoms'_Hirshfeld_moments_muB": [0.7], "moment_of_the_cell_muB": 1.0, "work_function_eV": 4.09}}, "free_atom's_unpaired_electrons": {"r²SCAN+rVV10": 0.0, "RPBE": 0.0, "PBEsol": 0.0}, "bulk_metal_cohesive_energy_eV": {"r²SCAN+rVV10": 1.82, "RPBE": 1.33, "PBEsol": 1.72}, "clean_slab_in_r²SCAN+rVV10": {"work_function_eV": 4.5}, "other_runs": "Those of the lone adatom, the clean slab and the other references are in this pair's record of two atoms, and each smaller cluster's in its own.", "run_times": ["relaxations with a learned potential, and not DFT, 4 runs (107 atoms): 1 to 11 s each on one shared H100.", "search for a cluster's structures on the learned potential PET-MAD-S v1.6.0 (107 atoms): 498 s on 8 vCPUs (AMD EPYC).", "search for a cluster's structures on the learned potential PET-OMat-S v1.0.0 (107 atoms): 254 s on 8 vCPUs (AMD EPYC).", "r²SCAN+rVV10 points of a first look at a cluster, in the DFT code, 7 runs (107 atoms): 10 to 16 s each on one H100.", "r²SCAN+rVV10 points of a first look at a cluster (first steps chosen on PET-OMat-S v1.0.0, corrected to them), in the DFT code, 3 runs (107 atoms): 16 to 19 s each on one H100.", "r²SCAN+rVV10 points of a first look at a cluster (first steps chosen on PET-MAD-S v1.6.0, corrected to them), in the DFT code, 2 runs (107 atoms): 18 to 29 s each on one H100.", "r²SCAN+rVV10 points that relax a cluster, with the search for lower states (first steps chosen on PET-MAD-S v1.6.0, corrected to them), in the DFT code (107 atoms): 41 s on one H100.", "r²SCAN+rVV10 points that relax a cluster, with the search for lower states, in the DFT code, 2 runs (107 atoms): 34 to 37 s each on one H100.", "RPBE points that relax a cluster, with the search for lower states (first steps chosen on PET-MAD-S v1.6.0, corrected to them), in the DFT code (107 atoms): 37 s on one H100.", "PBEsol points that relax a cluster, with the search for lower states (first steps chosen on PET-MAD-S v1.6.0, corrected to them), in the DFT code (107 atoms): 29 s on one H100.", "r²SCAN+rVV10 single points of a cluster lifted off its slab, with the search for lower states, in the DFT code, 2 runs (3 atoms): 12 to 15 s each on one H100.", "RPBE points that relax a cluster, with the search for lower states, in the DFT code (107 atoms): 25 s on one H100.", "PBEsol points that relax a cluster, with the search for lower states, in the DFT code (107 atoms): 25 s on one H100."]}